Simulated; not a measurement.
{"material": "Cmcm ZrSi₂(021) on P2₁/m ZrSe₃(001)", "family": "metals on semiconductors and insulators", "design": {"substrate": "ZrSe3", "film": "ZrSi2", "fit": 1}, "method": "One abrupt interface between two stoichiometric slabs in vacuum, at 0 K, with the film strained to the substrate. Each crystal was relaxed beforehand in r²SCAN+rVV10 in VASP. The learned potential PET-MAD ranked its faces and endings, and with D3 chose the arrangement, and but for a ferromagnet set the film's thinning and inner displacements and each slab's far face, which DFT holds as they are. r²SCAN+rVV10 in our DFT code (PAW, 480 eV, dipole correction) relaxed up to 6 Å on each side of the interface, and the same atoms of each slab alone, for up to three pairs of endings. The values are those of the pair with the highest work of separation less what its two cuts cost in the potential. Band edges are those of the unstrained bulk crystals in HSE06, plus any spin–orbit shift from r²SCAN in VASP, lined up by the atoms' potentials in each slab's middle, and followed to the interface along any field there.", "check_against_measurements": {"summary": "The barriers were compared with published measurements on 249 pairs, whatever face was measured and with a pair's two barriers related by its measured gap, and were 0.45 eV off for electrons and 0.53 for holes (root mean square), with the largest misses on wide gaps. Their differences between two substrates under one metal beat predicting none, though for electrons only narrowly without the gaps of over 5 eV, but those between two metals on one substrate didn't: they were 0.44 eV off against 0.38, though 70% of those measured at 0.2 eV or more had the right sign. The works were compared with those of 62 pairs, mostly from liquid drops on ceramics or glass and then raised by 28% (the median by which the solid metals' calculated surface energies exceed their liquids' measured surface tensions), and were 0.76 J/m² too high on average, most of all on nitrides, SiC and diamond, and their differences were worse than predicting none (1.04 against 0.54 J/m²). The dipole is unchecked. Where two metals' barriers were calculated to differ by 0.65 eV or more, the measured difference was typically a third of that, so a ranking of metals is the calculation's, and may not hold in real contacts. The 25 electron barriers that were calculated at 0.6 eV or less, with 1.5 eV or more for holes, were 0.5 eV too low on average. About a fifth of the library was added after this comparison: most of its magnets, ordered alloys and semimetals, every crystal of over 24 atoms, and those with Pr, Nd or a noble gas. Eleven electron barriers with those metals, seven of them Cr's, were then 0.77 eV off, or 0.43 without Cr on BN, which was 2.2 eV too low. Three more were stopped unfinished.", "properties": {"electron barrier": {"bar": "missed, with an error in a change of substrate of 0.63 eV, against a bar of 0.40 and 1.31 for predicting no change", "least_change_taken_as_resolved": "0.65 eV"}, "hole barrier": {"bar": "missed, with an error in a change of substrate of 0.80 eV, against a bar of 0.40 and 1.71 for predicting no change", "least_change_taken_as_resolved": "0.8 eV"}}, "failed": {"a barrier's change between two metals on one substrate": "an error of 0.44 eV, against a bar of 0.40 and 0.38 for predicting no change", "work of separation": "an error in a change of 1.04 J/m², against a bar of 0.45 and 0.54 for predicting no change"}}, "warnings": ["Nothing tests whether the two crystals would react, or whether this interface could be grown. Other faces, endings or oxygen contents can give very different values."], "caution": "Some of these results are doubtful; see the notes after them.", "substrate": {"formula": "ZrSe3", "space_group": "P2_1/m", "lattice_lengths_A": [5.418, 3.761, 9.544], "face": "(001)", "cells_in_the_ending": 1, "outer_planes_before_relaxing": "Se₂, Zr at 1.7 Å, Se at 2.6 Å", "hse06_gap_eV": 0.95, "spin_orbit_coupling_included": true, "bare_ionisation_energy_eV": 5.7, "bare_electron_affinity_eV": 4.76}, "film": {"formula": "ZrSi2", "space_group": "Cmcm", "lattice_lengths_A": [3.682, 14.811, 3.664], "face": "(021)", "cells_in_the_ending": 1, "outer_planes_before_relaxing": "Si, Si at 0.3 Å, Zr₂ at 1.2 Å, Si at 2.0 Å", "bare_work_function_eV": 4.9}, "fit": "2 cells of ZrSi₂(021) on 3 of ZrSe₃(001), with [100] along [010], in 61.1 Å² and 120 atoms; the film is strained by +2.1% and −1.6% in the plane and −0.3% along its normal", "values": {"electron_barrier_eV": 0.09, "hole_barrier_eV": 0.86, "work_of_separation_J_per_m2": 0.74, "shortest_distance_across_A": 2.3, "interface_dipole_eV": 0.05}, "standard_errors": {"electron_barrier_eV": 0.2, "hole_barrier_eV": 0.2}, "definitions": {"electron_barrier_eV": "The substrate's conduction edge less the Fermi level.", "hole_barrier_eV": "The Fermi level less the substrate's valence edge.", "work_of_separation_J_per_m2": "The energy to part the interface into two relaxed slabs, with the film still strained.", "shortest_distance_across_A": "The shortest distance between an atom of the substrate and one of the film.", "interface_dipole_eV": "How far joining raises the film's levels against the substrate's, from where a common vacuum level puts them.", "standard_errors": "Rough allowances for tied endings, a field in a slab or charge in r²SCAN's bands. They aren't statistical, and leave out the method's own error."}, "search": ["the learned potential PET-MAD, with D3's dispersion, relaxed 32 placings, and has a work of separation of 0.94 J/m² for this one", "ZrSe₃ ends, before relaxing and in one cell of its face, in Se₂, Zr at 1.7 Å, Se at 2.6 Å", "ZrSi₂ ends, before relaxing and in one cell of its face, in Si, Si at 0.3 Å, Zr₂ at 1.2 Å, Si at 2.0 Å"], "other_endings": [], "bonding": "shortest distance across 2.30 Å (Si–Se, the film's atom first); contacts within 1.17 times their covalent radii and 0.7 Å of both atoms' shortest: Si–Se 8.2 per nm² at 2.30–2.53 Å, Zr–Se 4.9 per nm² at 2.71–3.04 Å", "structure": {"cell_A": [[3.761, 0.0, 0.0], [0.0, 16.253, 0.0], [0.0, 0.0, 53.76]], "symbols": "Se Se Zr Se Se Zr Se Se Se Se Zr Se Se Zr Se Se Se Se Zr Se Se Zr Se Se Se Se Zr Se Se Zr Se Se Se Se Zr Se Se Zr Se Se Se Se Zr Se Se Zr Se Se Se Se Zr Se Se Zr Se Se Se Se Zr Se Se Zr Se Se Se Se Zr Se Se Zr Se Se Si Si Zr Zr Si Si Si Si Zr Zr Si Si Si Si Zr Zr Si Si Si Si Zr Zr Si Si Si Si Zr Zr Si Si Si Si Zr Zr Si Si Si Si Zr Zr Si Si Si Si Zr Zr Si Si", "substrate_atoms": 72, "positions_from_the_learned_potential_A": [[0.94, 5.23, 7.26], [0.93, 2.16, 7.28], [2.82, 0.98, 8.9], [2.82, 3.69, 9.89], [0.94, 0.98, 10.89], [0.94, 3.69, 11.87], [2.82, 2.49, 13.48], [2.82, 4.84, 13.53], [0.94, 1.06, 16.71], [0.94, 3.41, 16.77], [2.82, 2.21, 18.37], [2.82, 4.92, 19.35], [0.94, 2.21, 20.36], [0.94, 4.92, 21.34], [2.82, 3.72, 22.94], [2.82, 0.66, 23.0], [0.94, 2.29, 26.18], [0.94, 4.64, 26.23], [2.82, 3.45, 27.84], [2.74, 0.72, 28.81], [0.97, 3.43, 29.79], [0.81, 0.64, 30.75], [3.1, 4.79, 32.44], [2.69, 1.96, 32.11], [0.94, 10.65, 7.26], [0.93, 7.57, 7.28], [2.82, 6.4, 8.9], [2.82, 9.11, 9.89], [0.94, 6.4, 10.89], [0.94, 9.11, 11.87], [2.82, 7.91, 13.48], [2.82, 10.26, 13.53], [0.94, 6.47, 16.71], [0.94, 8.83, 16.77], [2.82, 7.63, 18.37], [2.82, 10.34, 19.35], [0.94, 7.63, 20.36], [0.94, 10.34, 21.34], [2.82, 9.14, 22.94], [2.82, 6.08, 23.0], [0.94, 7.71, 26.18], [0.94, 10.06, 26.23], [2.82, 8.86, 27.84], [2.96, 6.14, 28.85], [0.96, 8.8, 29.8], [1.13, 6.1, 30.8], [2.79, 9.97, 32.26], [3.08, 7.34, 32.45], [0.94, 16.07, 7.26], [0.93, 12.99, 7.28], [2.82, 11.81, 8.9], [2.82, 14.52, 9.89], [0.94, 11.81, 10.89], [0.94, 14.52, 11.87], [2.82, 13.33, 13.48], [2.82, 15.68, 13.53], [0.94, 11.89, 16.71], [0.94, 14.25, 16.77], [2.82, 13.05, 18.37], [2.82, 15.76, 19.35], [0.94, 13.04, 20.36], [0.94, 15.76, 21.34], [2.82, 14.56, 22.94], [2.82, 11.5, 23.0], [0.94, 13.13, 26.18], [0.94, 15.48, 26.23], [2.82, 14.28, 27.84], [2.75, 11.57, 28.92], [0.89, 14.27, 29.89], [0.85, 11.49, 30.91], [0.34, 15.53, 33.29], [2.52, 12.93, 32.47], [1.93, 14.03, 46.5], [1.93, 10.27, 46.02], [0.05, 15.76, 45.44], [0.05, 12.29, 45.26], [0.05, 9.56, 44.58], [1.93, 14.24, 44.18], [1.93, 12.03, 43.28], [0.05, 0.57, 42.85], [0.05, 14.14, 42.18], [0.05, 10.6, 41.92], [1.92, 16.02, 41.26], [1.93, 12.66, 40.91], [1.93, 10.47, 39.96], [0.05, 15.23, 39.62], [0.06, 12.54, 38.93], [1.94, 0.86, 38.67], [1.96, 14.43, 37.99], [1.94, 11.03, 37.65], [0.08, 0.73, 36.68], [0.09, 13.59, 36.27], [0.07, 10.84, 35.75], [2.01, 15.51, 35.4], [2.03, 12.73, 34.82], [1.9, 9.3, 34.44], [0.05, 5.91, 46.5], [0.05, 2.14, 46.02], [1.93, 7.63, 45.44], [1.93, 4.16, 45.26], [1.93, 1.43, 44.58], [0.05, 6.11, 44.18], [0.05, 3.91, 43.28], [1.93, 8.7, 42.85], [1.93, 6.01, 42.18], [1.93, 2.47, 41.92], [0.04, 7.9, 41.26], [0.05, 4.53, 40.91], [0.05, 2.34, 39.96], [1.93, 7.11, 39.62], [1.91, 4.42, 38.91], [0.04, 9.0, 38.71], [0.02, 6.33, 37.96], [0.01, 2.92, 37.62], [1.92, 8.82, 36.78], [1.9, 5.54, 36.24], [1.85, 2.74, 35.7], [3.76, 7.46, 35.36], [3.71, 4.67, 34.85], [3.73, 1.34, 34.26]], "relaxed_positions_A": [[0.94, 5.23, 7.26], [0.93, 2.16, 7.28], [2.82, 0.98, 8.9], [2.82, 3.69, 9.89], [0.94, 0.98, 10.89], [0.94, 3.69, 11.87], [2.82, 2.49, 13.48], [2.82, 4.84, 13.53], [0.94, 1.06, 16.71], [0.94, 3.41, 16.77], [2.82, 2.21, 18.37], [2.82, 4.92, 19.35], [0.94, 2.21, 20.36], [0.94, 4.92, 21.34], [2.82, 3.72, 22.94], [2.82, 0.66, 23.0], [0.94, 2.29, 26.18], [0.94, 4.64, 26.23], [2.82, 3.45, 27.84], [2.72, 0.72, 28.75], [0.96, 3.43, 29.79], [0.79, 0.69, 30.72], [3.14, 4.75, 32.46], [2.65, 1.86, 32.11], [0.94, 10.65, 7.26], [0.93, 7.57, 7.28], [2.82, 6.4, 8.9], [2.82, 9.11, 9.89], [0.94, 6.4, 10.89], [0.94, 9.11, 11.87], [2.82, 7.91, 13.48], [2.82, 10.26, 13.53], [0.94, 6.47, 16.71], [0.94, 8.83, 16.77], [2.82, 7.63, 18.37], [2.82, 10.34, 19.35], [0.94, 7.63, 20.36], [0.94, 10.34, 21.34], [2.82, 9.14, 22.94], [2.82, 6.08, 23.0], [0.94, 7.71, 26.18], [0.94, 10.06, 26.23], [2.82, 8.86, 27.84], [2.96, 6.14, 28.87], [0.97, 8.82, 29.81], [1.15, 6.13, 30.87], [2.78, 10.02, 32.28], [3.07, 7.43, 32.42], [0.94, 16.07, 7.26], [0.93, 12.99, 7.28], [2.82, 11.81, 8.9], [2.82, 14.52, 9.89], [0.94, 11.81, 10.89], [0.94, 14.52, 11.87], [2.82, 13.33, 13.48], [2.82, 15.68, 13.53], [0.94, 11.89, 16.71], [0.94, 14.25, 16.77], [2.82, 13.05, 18.37], [2.82, 15.76, 19.35], [0.94, 13.04, 20.36], [0.94, 15.76, 21.34], [2.82, 14.56, 22.94], [2.82, 11.5, 23.0], [0.94, 13.13, 26.18], [0.94, 15.48, 26.23], [2.82, 14.28, 27.84], [2.75, 11.57, 28.87], [0.89, 14.28, 29.89], [0.85, 11.48, 30.89], [0.29, 15.49, 33.39], [2.53, 12.9, 32.45], [1.93, 14.03, 46.55], [1.93, 10.26, 46.06], [0.05, 15.75, 45.49], [0.05, 12.28, 45.31], [0.05, 9.55, 44.62], [1.93, 14.23, 44.23], [1.93, 12.03, 43.32], [0.05, 0.57, 42.89], [0.05, 14.13, 42.23], [0.05, 10.59, 41.96], [1.92, 16.02, 41.3], [1.93, 12.65, 40.95], [1.93, 10.46, 40.01], [0.05, 15.23, 39.66], [0.06, 12.51, 38.98], [1.94, 0.87, 38.7], [1.96, 14.4, 38.03], [1.94, 11.04, 37.7], [0.09, 0.73, 36.71], [0.1, 13.56, 36.3], [0.06, 10.82, 35.81], [2.03, 15.49, 35.46], [2.03, 12.74, 34.85], [1.88, 9.3, 34.5], [0.05, 5.9, 46.55], [0.05, 2.14, 46.06], [1.93, 7.63, 45.49], [1.93, 4.16, 45.31], [1.93, 1.43, 44.62], [0.05, 6.11, 44.23], [0.05, 3.9, 43.32], [1.93, 8.69, 42.89], [1.93, 6.01, 42.23], [1.93, 2.47, 41.96], [0.04, 7.89, 41.3], [0.05, 4.53, 40.95], [0.05, 2.34, 40.01], [1.93, 7.1, 39.66], [1.91, 4.41, 38.92], [0.04, 9.0, 38.74], [0.02, 6.32, 37.99], [0.02, 2.9, 37.66], [1.91, 8.82, 36.82], [1.87, 5.54, 36.2], [1.88, 2.74, 35.73], [3.74, 7.5, 35.38], [3.71, 4.71, 34.84], [3.77, 1.32, 34.32]], "largest_force_eV_per_A": 0.064}, "notes_on_the_results": {"known_limit": "The crystals have begun to react or mix, which the values include, where atoms have lost at least half of their shortest bonds to their own crystal and are bonded to the other: 1 Se of ZrSe₃ (from Se to Si). Against measurements of liquid metals on crystals with a gap, this method's works of separation did worse than predicting no change. They are those of ideal, clean faces, and can be many times the measured ones, above all on diamond, SiC and nitrides.", "warnings": ["The Fermi level has reached r²SCAN's own conduction band, whose carriers hold it back, so the barriers are less sure. The edges are read just behind the relaxed atoms.", "The interface has rearranged, moving an atom of Se in ZrSe₃ by 1.6 Å. The work includes that, and another search could end elsewhere."]}, "run_times": ["structure search with the learned potential PET-MAD and D3 (120 atoms): 271 s on 16 vCPUs (AMD EPYC).", "r²SCAN+rVV10 potentials and edges of a bulk crystal in our DFT code (8 atoms): 10 s on 16 vCPUs (AMD EPYC).", "HSE06 band edges of a bulk crystal in our DFT code (8 atoms): 9 s on 16 vCPUs (AMD EPYC).", "r²SCAN+rVV10 relaxation of a slab in our DFT code, 3 runs (48 to 120 atoms): 54 to 440 s each on 16 vCPUs (AMD EPYC, Intel Xeon).", "r²SCAN+rVV10 single point of a slab in our DFT code, 3 runs (48 to 120 atoms): 23 to 582 s each on 16 vCPUs (AMD EPYC, Intel Xeon)."]}